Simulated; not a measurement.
{"material": "F-43m NiMnSb(111) on P-3m1 BaMg₂P₂(0001)", "family": "metals on semiconductors and insulators", "design": {"substrate": "BaMg2P2", "film": "NiMnSb", "fit": 1}, "method": "One abrupt interface between two stoichiometric slabs in vacuum, at 0 K, with the film strained to the substrate. Indices are on the axes of each space group's standard setting. Each crystal was relaxed beforehand in r²SCAN+rVV10 in VASP. The learned potential PET-MAD ranked its faces and endings, and with D3 chose the arrangement, and but for magnetic metals and some other magnets set the film's thinning and inner displacements and each slab's far face, which DFT holds as they are. r²SCAN+rVV10 in our DFT code (PAW, 480 eV, dipole correction) relaxed up to 6 Å on each side of the interface, and the same atoms of each slab alone, for up to three pairs of endings. The values are those of the pair with the highest work of separation less the cost of its two cuts, which is the potential's less what the bare slabs gain in DFT. Band edges are those of the unstrained bulk crystals in HSE06, plus any spin–orbit shift from r²SCAN in VASP, lined up by the atoms' potentials in each slab's middle, and followed to the interface along any field there.", "check_against_measurements": {"summary": "The barriers were compared with published measurements on 249 pairs, whatever face was measured and with a pair's two barriers related by its measured gap, and were 0.45 eV off for electrons and 0.53 for holes (root mean square), with the largest misses on wide gaps. Their differences between two substrates under one metal beat predicting none, though for electrons only narrowly without the gaps of over 5 eV, but those between two metals on one substrate didn't: they were 0.44 eV off against 0.38, though 70% of those measured at 0.2 eV or more had the right sign. The works were compared with those of 62 pairs, mostly from liquid drops on ceramics or glass and then raised by 28% (the median by which the solid metals' calculated surface energies exceed their liquids' measured surface tensions), and were 0.76 J/m² too high on average, most of all on nitrides, SiC and diamond, and their differences were worse than predicting none (1.04 against 0.54 J/m²). The dipole is unchecked. Where two metals' barriers were calculated to differ by 0.65 eV or more, the measured difference was typically a third of that, so a ranking of metals is the calculation's, and may not hold in real contacts. The 25 electron barriers that were calculated at 0.6 eV or less, with 1.5 eV or more for holes, were 0.5 eV too low on average. About a fifth of the library was added after this comparison: most of its magnets, ordered alloys and semimetals, every crystal of over 24 atoms, and those with Pr, Nd or a noble gas. Eleven electron barriers with those metals, seven of them Cr's, were then 0.77 eV off, or 0.43 without Cr on BN, which was 2.2 eV too low. Three more were stopped unfinished.", "properties": {"electron barrier": {"bar": "missed, with an error in a change of substrate of 0.63 eV, against a bar of 0.40 and 1.31 for predicting no change", "least_change_taken_as_resolved": "0.65 eV"}, "hole barrier": {"bar": "missed, with an error in a change of substrate of 0.80 eV, against a bar of 0.40 and 1.71 for predicting no change", "least_change_taken_as_resolved": "0.8 eV"}}, "failed": {"a barrier's change between two metals on one substrate": "an error of 0.44 eV, against a bar of 0.40 and 0.38 for predicting no change", "work of separation": "an error in a change of 1.04 J/m², against a bar of 0.45 and 0.54 for predicting no change"}}, "known_limit": "Against measurements of liquid metals on crystals with a gap, this method's works of separation did worse than predicting no change. They are those of ideal, clean faces, and can be many times the measured ones, above all on diamond, SiC and nitrides.", "warnings": ["r²SCAN often makes a magnetic metal's moments too large, as it may NiMnSb's.", "Nothing tests how far the two crystals would react in time, or whether this interface could be grown. Other faces, endings or oxygen contents can give very different values."], "substrate": {"formula": "BaMg2P2", "space_group": "P-3m1", "lattice_lengths_A": [4.35, 4.35, 7.578], "face": "(0001)", "cells_in_the_ending": 1, "outer_planes_before_relaxing": "Mg, P at 0.8 Å, Ba at 2.9 Å", "on_the_relaxed_bare_face": "each element's outermost atom lies at a depth of 0.0 Å for Mg, 0.6 Å for P and 2.7 Å for Ba", "hse06_gap_eV": 1.76, "r2scan_rvv10_gap_without_spin_orbit_coupling_eV": 1.44, "spin_orbit_coupling_included": true, "bare_ionisation_energy_eV": 4.38, "bare_electron_affinity_eV": 2.63}, "film": {"formula": "NiMnSb", "space_group": "F-43m", "lattice_lengths_A": [5.867, 5.867, 5.867], "face": "(111)", "cells_in_the_ending": 1, "outer_planes_before_relaxing": "Mn, Ni at 0.8 Å, Sb at 1.7 Å", "on_the_relaxed_bare_face": "each element's outermost atom lies at a depth of 0.0 Å for Mn, 0.6 Å for Ni and 1.2 Å for Sb", "note": "The lattice lengths are the unstrained crystal's, and the bare levels the strained film's.", "bare_work_function_eV": 3.43}, "fit": "1 cell of NiMnSb(111) on 1 of BaMg₂P₂(0001), with [10-1] along [11-20], in 16.4 Å² and 27 atoms; the film is strained by +4.9% and +4.9% in the plane and −5.3% along its normal", "values": {"electron_barrier_eV": 0.58, "hole_barrier_eV": 1.18, "work_of_separation_J_per_m2": 2.03, "shortest_distance_across_A": 2.49, "interface_dipole_eV": 0.22}, "standard_errors": {}, "definitions": {"electron_barrier_eV": "The substrate's conduction edge less the Fermi level.", "hole_barrier_eV": "The Fermi level less the substrate's valence edge.", "work_of_separation_J_per_m2": "The energy to part the interface into two relaxed slabs, with the film still strained.", "shortest_distance_across_A": "The shortest distance between an atom of the substrate and one of the film.", "interface_dipole_eV": "How far joining raises the film's levels against the substrate's, from where a common vacuum level puts them."}, "search": ["the learned potential PET-MAD, with D3's dispersion, relaxed 32 placings, and has a work of separation of 3.17 J/m² for this one", "BaMg₂P₂ ends, before relaxing and in one cell of its face, in Mg, P at 0.8 Å, Ba at 2.9 Å", "NiMnSb ends, before relaxing and in one cell of its face, in Mn, Ni at 0.8 Å, Sb at 1.7 Å", "the potential has no spin, and was given Ti in place of Mn", "in the search, magnetic NiMnSb kept its bulk's structure throughout"], "other_endings": [], "bonding": "shortest distance across 2.49 Å (Mn–P, the film's atom first); contacts within 1.17 times their covalent radii and 0.7 Å of both atoms' shortest: Mn–P 6.1 per nm² at 2.49 Å, Ni–Mg 6.1 per nm² at 2.55 Å, Mn–Mg 18.3 per nm² at 3.05 Å", "magnetism": ["bulk NiMnSb is ferromagnetic, with 3.9 µB on Mn and 4.0 µB for each formula unit, which came lowest from 9 collinear starts in VASP's r²SCAN before it was relaxed, by 77 meV for each magnetic atom; longer and non-collinear orders weren't tried, and the real crystal's may differ", "in our DFT code's spheres, which differ from VASP's, its magnetic atoms nearest the interface have 3.9 µB on Mn, against 4.2 µB on Mn at the bare face; inside the slab they have 3.9 µB on Mn", "with spins started as in the bulk, the joined cell has 16.3 µB, and its parts 17.5"], "moments_of_the_structures_atoms_bohr_magnetons": [-0.0, -0.0, -0.0, -0.0, -0.0, -0.0, -0.0, 0.0, -0.0, 0.0, 0.0, -0.0, 0.0, -0.01, -0.03, -0.13, 0.06, 3.79, -0.04, 0.25, 3.89, -0.05, 0.14, 3.94, -0.05, 0.31, 3.86], "structure": {"cell_A": [[4.35, 0.0, 0.0], [-2.175, 3.767, 0.0], [0.0, 0.0, 48.0]], "symbols": "Mg P Ba P Mg Mg P Ba P Mg Mg P Ba P Mg Sb Ni Mn Sb Ni Mn Sb Ni Mn Sb Ni Mn", "substrate_atoms": 15, "positions_from_the_learned_potential_A": [[2.17, 1.26, 7.17], [-0.0, 2.51, 7.72], [0.0, 0.0, 9.9], [2.17, 1.26, 11.99], [-0.0, 2.51, 12.75], [2.17, 1.26, 14.61], [-0.0, 2.51, 15.37], [0.0, 0.0, 17.47], [2.17, 1.26, 19.57], [-0.0, 2.51, 20.33], [2.17, 1.26, 22.18], [-0.0, 2.51, 22.94], [0.0, 0.0, 24.97], [2.18, 1.25, 27.15], [0.0, 2.5, 27.83], [2.18, 3.76, 40.83], [0.0, 2.5, 40.03], [2.18, 1.25, 39.22], [0.0, 2.5, 37.62], [2.18, 1.25, 36.82], [2.18, 3.76, 36.02], [2.18, 1.25, 34.42], [2.18, 3.76, 33.61], [0.0, 2.5, 32.81], [2.18, 3.76, 31.21], [0.0, 2.5, 30.41], [2.18, 1.25, 29.61]], "relaxed_positions_A": [[2.17, 1.26, 7.17], [-0.0, 2.51, 7.72], [0.0, 0.0, 9.9], [2.17, 1.26, 11.99], [0.0, 2.51, 12.75], [2.17, 1.26, 14.61], [0.0, 2.51, 15.37], [0.0, 0.0, 17.47], [2.17, 1.26, 19.57], [0.0, 2.51, 20.33], [2.17, 1.26, 22.18], [0.0, 2.51, 22.94], [0.0, -0.0, 25.04], [2.18, 1.25, 27.15], [0.0, 2.51, 27.9], [2.18, 3.76, 40.86], [0.0, 2.5, 40.05], [2.18, 1.25, 39.25], [0.0, 2.5, 37.65], [2.18, 1.25, 36.85], [2.18, 3.76, 36.05], [2.18, 1.25, 34.44], [2.18, 3.76, 33.61], [-0.0, 2.51, 32.92], [2.18, 3.76, 31.05], [0.0, 2.5, 30.45], [2.18, 1.25, 29.63]], "largest_force_eV_per_A": 0.047}, "run_times": ["structure search with the learned potential PET-MAD and D3 (27 atoms): 87 s on 16 vCPUs (AMD EPYC).", "r²SCAN+rVV10 potentials and edges of a bulk crystal in our DFT code (5 atoms): 4 s on 16 vCPUs (AMD EPYC).", "HSE06 band edges of a bulk crystal in our DFT code (5 atoms): 8 s on 16 vCPUs (AMD EPYC).", "r²SCAN+rVV10 relaxation of a slab in our DFT code, 3 runs (12 to 27 atoms): 25 to 212 s each on 16 vCPUs (AMD EPYC).", "r²SCAN+rVV10 single point of a slab in our DFT code, 3 runs (12 to 27 atoms): 21 to 136 s each on 16 vCPUs (AMD EPYC, Intel Xeon)."]}